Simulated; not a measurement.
{"material": "P4mm BaTiO₃(100) on Fm-3m SnF₃(100)", "family": "junctions of semiconductors and insulators", "design": {"substrate": "SnF3", "film": "BaTiO3", "fit": 1}, "method": "One abrupt interface between two stoichiometric slabs in vacuum, at 0 K, with the film strained to the substrate. The bulk runs that line the slabs up are on that build too, but HSE06's edges are from an earlier one, and keep the places that they have there against the middle of r²SCAN+rVV10's gap. Indices are on the axes of each space group's standard setting. Each crystal was relaxed beforehand in r²SCAN+rVV10 in VASP. The learned potential PET-MAD ranked its faces and endings, and with D3 chose the arrangement, and but for magnetic metals and some other magnets set the film's thinning and inner displacements and each slab's far face, which DFT at first holds as they are. On earlier builds of our DFT code (PAW, 480 eV, dipole correction), r²SCAN+rVV10 first relaxed up to 6 Å on each side of the interface, and the same atoms of each slab alone, for up to three pairs of endings. The reported pair is the one that then had the highest work of separation less the cost of its two cuts, which is the potential's less what the bare slabs gain in DFT. Our DFT code's own optimiser moved every atom of the film, in the joined cell and alone, and the substrate's outer layers in the joined cell. The bare substrate stayed as it was. Band edges are those of the unstrained bulk crystals in HSE06, plus any spin–orbit shift, lined up by the atoms' potentials in each slab's middle, and followed to the interface along any field there. The spin–orbit shifts of SnF₃ and BaTiO₃ are from r²SCAN in VASP.", "check_against_measurements": {"summary": "The valence offsets were compared with published measurements on 103 pairs, whatever face was measured, and the conduction offsets on 40, many of them derived from measured gaps. They were 0.91 and 0.93 eV off (root mean square). Half of the valence offsets were within 0.38 eV, but 19 missed by over 1 eV, and the worst by 3.9 eV. Sorted afterwards, those with a face that is said to be made neutral by a partly filled plane, or with a warning of a field, did no better than predicting no change, and those with a gap of over 6 eV were about 1.2 eV off. The work and the dipole are unchecked. About a fifth of the library was added after this comparison: most of its magnets, ordered alloys and semimetals, every crystal of over 24 atoms, and those with Pr, Nd or a noble gas.", "properties": {"valence offset": {"bar": "missed, with a mean error in a change of 0.92 eV, against a bar of 0.35 and 1.76 for predicting no change", "least_change_taken_as_resolved": "0.95 eV"}, "conduction offset": {"bar": "missed, with a mean error in a change of 0.70 eV, against a bar of 0.35 and 1.42 for predicting no change", "least_change_taken_as_resolved": "0.95 eV"}}}, "known_limit": "Our DFT code often warns that a k-mesh, which is shifted off Γ, lacks the crystal's symmetry. For 107 bulk crystals with that warning, the HSE06 gaps were within 0.1 eV of VASP's. Its effect on the slabs is untested.", "warnings": ["Nothing tests how far the two crystals would react in time, or whether this interface could be grown. Other faces, endings or oxygen contents can give very different values."], "caution": "Some of these results are doubtful; see the notes after them.", "substrate": {"formula": "SnF3", "space_group": "Fm-3m", "lattice_lengths_A": [8.683, 8.683, 8.683], "face": "(100)", "cells_in_the_ending": 1, "outer_planes_before_relaxing": "F, Sn₂F₄ at 2.0 Å", "on_the_relaxed_bare_face": "each element's outermost atom lies at a depth of 0.0 Å for F and 1.2 Å for Sn", "hse06_gap_eV": 3.97, "r2scan_rvv10_gap_without_spin_orbit_coupling_eV": 3.2, "spin_orbit_coupling_included": true, "bare_ionisation_energy_eV": 7.84, "bare_electron_affinity_eV": 3.88}, "film": {"formula": "BaTiO3", "space_group": "P4mm", "lattice_lengths_A": [3.976, 3.976, 4.038], "face": "(100)", "cells_in_the_ending": 1, "outer_planes_before_relaxing": "TiO₂, BaO at 2.0 Å", "on_the_relaxed_bare_face": "each element's outermost atom lies at a depth of 0.0 Å for O, 0.1 Å for Ti and 2.0 Å for Ba", "note": "The lattice lengths are the unstrained crystal's, and the bare levels the strained film's.", "hse06_gap_eV": 3.28, "r2scan_rvv10_gap_without_spin_orbit_coupling_eV": 2.21, "spin_orbit_coupling_included": true, "bare_ionisation_energy_eV": 7.42, "bare_electron_affinity_eV": 4.13}, "fit": "5 cells of BaTiO₃(100) on 2 of SnF₃(100), with [012] along [001], in 75.4 Å² and 205 atoms; the film is strained by −2.3% and −3.8% in the plane, and started at +5.2% along its normal", "values": {"valence_offset_eV": -0.89, "conduction_offset_eV": -1.57, "work_of_separation_J_per_m2": 0.93, "shortest_distance_across_A": 1.94, "interface_dipole_eV": -1.32, "alignment": "staggered (type II), with the lower conduction edge in BaTiO₃ and the higher valence edge in SnF₃"}, "standard_errors": {}, "definitions": {"valence_offset_eV": "The film's valence edge less the substrate's.", "conduction_offset_eV": "The film's conduction edge less the substrate's.", "work_of_separation_J_per_m2": "The energy to part the interface into two relaxed slabs, with the film still strained.", "shortest_distance_across_A": "The shortest distance between an atom of the substrate and one of the film.", "interface_dipole_eV": "How far joining raises the film's levels against the substrate's, from where a common vacuum level puts them."}, "search": ["the learned potential PET-MAD, with D3's dispersion, relaxed 32 placings of 2 pairs of endings, and has a work of separation of 1.04 J/m² for this one", "SnF₃ ends, before relaxing and in one cell of its face, in F, Sn₂F₄ at 2.0 Å", "BaTiO₃ ends, before relaxing and in one cell of its face, in TiO₂, BaO at 2.0 Å"], "other_endings": ["ranked 1.06 J/m² behind, while the films were nearly rigid, was the pair with BaTiO₃ ending in BaO, TiO₂ at 2.0 Å", "only the first pair of endings had its film freed, so the others' values aren't given"], "bonding": "shortest distance across 1.94 Å (Ti–F, the film's atom first); contacts within 1.17 times their covalent radii and 0.7 Å of both atoms' shortest: Ti–F 5.3 per nm² at 1.94–2.06 Å, O–Sn 2.7 per nm² at 2.04–2.05 Å, Ti–Sn 1.3 per nm² at 3.09 Å", "structure": {"cell_A": [[6.14, 6.14, 0.0], [-6.14, 6.14, 0.0], [0.0, 0.0, 53.76]], "symbols": "F Sn Sn F F F F F F Sn Sn F F F F F F Sn Sn F F F F F F Sn Sn F F F F F F Sn Sn F F F F F F Sn Sn F F F F F F Sn Sn F F F F F F Sn Sn F F F F F F Sn Sn F F F F F F Sn Sn F F F F F Ba O Ti O O Ba O Ti O O Ba O Ti O O Ba O Ti O O Ba O Ti O O Ba O Ti O O Ba O Ti O O Ba O Ti O O Ba O Ti O O Ba O Ti O O Ba O Ti O O Ba O Ti O O Ba O Ti O O Ba O Ti O O Ba O Ti O O Ba O Ti O O Ba O Ti O O Ba O Ti O O Ba O Ti O O Ba O Ti O O Ba O Ti O O Ba O Ti O O Ba O Ti O O Ba O Ti O O Ba O Ti O O", "substrate_atoms": 80, "positions_from_the_learned_potential_A": [[-0.05, 6.34, 7.08], [-0.01, 11.93, 8.91], [-3.06, 8.77, 8.76], [-1.42, 7.16, 9.41], [1.42, 4.4, 8.7], [-1.43, 10.53, 8.74], [-4.74, 7.17, 9.37], [0.01, 5.29, 10.83], [-3.07, 9.19, 10.91], [3.07, 3.07, 12.94], [-0.0, 6.14, 12.94], [1.67, 4.47, 12.94], [-1.67, 7.81, 12.94], [-4.47, 7.81, 12.94], [4.47, 4.47, 12.94], [3.07, 3.07, 14.92], [-0.0, 6.14, 15.29], [0.0, 0.0, 17.28], [3.07, 3.07, 17.28], [-1.4, 7.54, 17.28], [1.4, 4.74, 17.28], [4.74, 4.74, 17.28], [-4.74, 7.54, 17.28], [0.0, 0.0, 19.26], [3.07, 3.07, 19.64], [3.07, 3.07, 21.62], [0.0, 0.0, 21.62], [1.67, 4.47, 21.62], [-1.67, 7.81, 21.62], [1.67, 1.67, 21.62], [4.47, 4.47, 21.62], [3.09, 3.1, 23.59], [-0.3, 11.87, 23.79], [-0.21, 0.24, 25.72], [1.72, 3.68, 25.36], [-2.69, 7.69, 26.1], [0.52, 4.36, 23.9], [4.62, 4.9, 26.16], [1.03, 1.59, 24.87], [-0.44, 3.09, 26.15], [-0.05, 0.2, 7.08], [-0.01, 5.79, 8.91], [3.08, 8.77, 8.76], [4.72, 7.16, 9.41], [1.42, 10.54, 8.7], [-1.43, 4.39, 8.74], [1.4, 7.17, 9.37], [0.01, 11.43, 10.83], [3.07, 9.19, 10.91], [3.07, 9.21, 12.94], [6.14, 6.14, 12.94], [-4.47, 4.47, 12.94], [4.47, 7.81, 12.94], [1.67, 7.81, 12.94], [-1.67, 4.47, 12.94], [3.07, 9.21, 14.92], [6.14, 6.14, 15.29], [0.0, 6.14, 17.28], [3.07, 9.21, 17.28], [4.74, 7.54, 17.28], [1.4, 10.88, 17.28], [-1.4, 4.74, 17.28], [1.4, 7.54, 17.28], [0.0, 6.14, 19.26], [3.07, 9.21, 19.64], [-3.07, 3.07, 21.62], [0.0, 6.14, 21.62], [-4.47, 4.47, 21.62], [-1.67, 1.67, 21.62], [1.67, 7.81, 21.62], [-1.67, 4.47, 21.62], [-3.05, 3.15, 23.56], [-0.62, 6.91, 23.81], [-0.81, 7.04, 25.78], [-2.61, 3.23, 25.81], [4.28, 7.39, 25.09], [-4.8, 5.22, 25.89], [-1.72, 5.27, 25.53], [0.01, 8.77, 25.64], [1.01, 6.18, 26.12], [-5.24, 6.3, 46.68], [4.59, 5.07, 46.67], [4.58, 5.07, 44.78], [-2.16, 9.37, 44.72], [0.29, 10.6, 44.72], [-5.24, 6.29, 42.65], [4.59, 5.07, 42.61], [4.59, 5.04, 40.73], [-2.17, 9.41, 40.54], [0.29, 10.63, 40.54], [-5.24, 6.29, 38.56], [4.59, 5.08, 38.38], [4.59, 5.04, 36.55], [-2.17, 9.41, 36.36], [0.29, 10.63, 36.36], [-5.24, 6.29, 34.38], [4.59, 5.08, 34.2], [4.57, 5.07, 32.32], [-2.15, 9.38, 32.21], [0.3, 10.6, 32.21], [-5.26, 6.32, 30.2], [4.6, 5.15, 30.12], [4.53, 4.92, 28.2], [-2.15, 9.38, 28.25], [0.29, 10.59, 28.31], [-0.33, 8.76, 46.68], [-2.78, 7.53, 46.67], [-2.79, 7.52, 44.78], [-3.39, 5.69, 44.72], [-0.94, 6.91, 44.72], [-0.32, 8.75, 42.65], [-2.78, 7.53, 42.61], [-2.78, 7.49, 40.73], [-3.39, 5.72, 40.54], [-0.94, 6.95, 40.54], [-0.32, 8.75, 38.56], [-2.78, 7.54, 38.38], [-2.78, 7.49, 36.55], [-3.39, 5.72, 36.36], [-0.94, 6.95, 36.36], [-0.32, 8.75, 34.38], [-2.78, 7.54, 34.2], [-2.8, 7.51, 32.33], [-3.39, 5.7, 32.22], [-0.92, 6.92, 32.23], [-0.36, 8.74, 30.2], [-2.74, 7.51, 30.1], [-2.91, 7.48, 28.2], [-3.37, 5.67, 28.22], [-0.87, 6.92, 27.8], [-1.55, 5.07, 46.68], [2.13, 9.98, 46.67], [2.13, 9.98, 44.78], [1.52, 8.14, 44.72], [-2.17, 3.23, 44.72], [-1.55, 5.07, 42.65], [2.13, 9.99, 42.61], [2.13, 9.95, 40.73], [1.52, 8.18, 40.54], [-2.16, 3.26, 40.54], [-1.55, 5.07, 38.56], [2.13, 10.0, 38.38], [2.13, 9.95, 36.55], [1.52, 8.18, 36.36], [-2.16, 3.26, 36.36], [-1.55, 5.07, 34.38], [2.13, 10.0, 34.2], [2.11, 9.98, 32.33], [1.54, 8.15, 32.22], [-2.14, 3.25, 32.21], [-1.54, 5.09, 30.16], [2.15, 9.99, 30.18], [2.0, 10.03, 28.35], [1.56, 8.17, 28.19], [-2.14, 3.2, 28.14], [3.36, 7.53, 46.68], [0.9, 6.3, 46.67], [0.9, 6.3, 44.78], [0.29, 4.46, 44.72], [2.75, 5.68, 44.72], [3.36, 7.52, 42.65], [0.91, 6.3, 42.61], [0.9, 6.26, 40.73], [0.29, 4.5, 40.54], [2.75, 5.72, 40.54], [3.36, 7.52, 38.56], [0.91, 6.31, 38.38], [0.9, 6.26, 36.55], [0.29, 4.5, 36.36], [2.75, 5.72, 36.36], [3.36, 7.52, 34.38], [0.91, 6.31, 34.2], [0.89, 6.3, 32.33], [0.31, 4.47, 32.2], [2.75, 5.7, 32.22], [3.37, 7.54, 30.2], [0.89, 6.34, 30.11], [1.06, 6.34, 28.24], [0.36, 4.46, 28.25], [2.81, 5.75, 28.18], [2.13, 3.84, 46.68], [-0.33, 2.61, 46.67], [-0.33, 2.61, 44.78], [5.2, 6.91, 44.72], [1.52, 2.0, 44.72], [2.13, 3.84, 42.65], [-0.32, 2.62, 42.61], [-0.33, 2.58, 40.73], [5.2, 6.95, 40.54], [1.52, 2.03, 40.54], [2.13, 3.84, 38.56], [-0.32, 2.63, 38.38], [-0.33, 2.58, 36.55], [5.2, 6.95, 36.36], [1.52, 2.03, 36.36], [2.13, 3.84, 34.38], [-0.32, 2.63, 34.2], [-0.35, 2.61, 32.34], [5.22, 6.93, 32.24], [1.54, 2.02, 32.21], [2.14, 3.84, 30.22], [-0.33, 2.55, 30.08], [-0.31, 2.75, 28.21], [-0.68, 0.77, 27.61], [1.57, 2.03, 28.11]], "relaxed_positions_A": [[-0.05, 6.34, 7.08], [-0.01, 11.93, 8.91], [-3.06, 8.77, 8.76], [-1.42, 7.16, 9.41], [1.42, 4.4, 8.7], [-1.43, 10.53, 8.74], [-4.74, 7.17, 9.37], [0.01, 5.29, 10.83], [-3.07, 9.19, 10.91], [3.07, 3.07, 12.94], [-0.0, 6.14, 12.94], [1.67, 4.47, 12.94], [-1.67, 7.81, 12.94], [-4.47, 7.81, 12.94], [4.47, 4.47, 12.94], [3.07, 3.07, 14.92], [-0.0, 6.14, 15.29], [0.0, 0.0, 17.28], [3.07, 3.07, 17.28], [-1.4, 7.54, 17.28], [1.4, 4.74, 17.28], [4.74, 4.74, 17.28], [-4.74, 7.54, 17.28], [0.0, 0.0, 19.26], [3.07, 3.07, 19.64], [3.07, 3.07, 21.62], [0.0, 0.0, 21.62], [1.67, 4.47, 21.62], [-1.67, 7.81, 21.62], [1.67, 1.67, 21.62], [4.47, 4.47, 21.62], [2.97, 3.06, 23.61], [-0.63, 11.78, 23.91], [-0.51, 0.25, 25.73], [1.51, 3.61, 25.24], [-2.94, 7.61, 26.22], [0.27, 4.3, 23.85], [4.34, 4.85, 26.25], [0.72, 1.59, 24.83], [-0.75, 3.04, 26.25], [-0.05, 0.2, 7.08], [-0.01, 5.79, 8.91], [3.08, 8.77, 8.76], [4.72, 7.16, 9.41], [1.42, 10.54, 8.7], [-1.43, 4.39, 8.74], [1.4, 7.17, 9.37], [0.01, 11.43, 10.83], [3.07, 9.19, 10.91], [3.07, 9.21, 12.94], [6.14, 6.14, 12.94], [-4.47, 4.47, 12.94], [4.47, 7.81, 12.94], [1.67, 7.81, 12.94], [-1.67, 4.47, 12.94], [3.07, 9.21, 14.92], [6.14, 6.14, 15.29], [-0.0, 6.14, 17.28], [3.07, 9.21, 17.28], [4.74, 7.54, 17.28], [1.4, 10.88, 17.28], [-1.4, 4.74, 17.28], [1.4, 7.54, 17.28], [-0.0, 6.14, 19.26], [3.07, 9.21, 19.64], [-3.07, 3.07, 21.62], [-0.0, 6.14, 21.62], [-4.47, 4.47, 21.62], [-1.67, 1.67, 21.62], [1.67, 7.81, 21.62], [-1.67, 4.47, 21.62], [-3.0, 3.21, 23.6], [-0.77, 7.0, 23.97], [-0.99, 7.04, 25.9], [-2.89, 3.29, 25.76], [3.94, 7.38, 25.19], [-5.06, 5.32, 26.04], [-1.89, 5.25, 25.59], [-0.23, 8.8, 25.92], [0.83, 6.17, 26.26], [-5.48, 6.18, 46.68], [4.36, 4.96, 46.68], [4.35, 4.95, 44.68], [-2.41, 9.25, 44.73], [0.06, 10.47, 44.72], [-5.48, 6.18, 42.64], [4.36, 4.96, 42.71], [4.35, 4.95, 40.5], [-2.41, 9.25, 40.62], [0.05, 10.48, 40.58], [-5.48, 6.18, 38.54], [4.34, 4.95, 38.61], [4.34, 4.95, 36.35], [-2.41, 9.25, 36.49], [0.04, 10.48, 36.45], [-5.48, 6.18, 34.41], [4.33, 4.95, 34.48], [4.35, 4.95, 32.22], [-2.41, 9.25, 32.35], [0.03, 10.48, 32.33], [-5.51, 6.21, 30.25], [4.34, 5.0, 30.34], [4.32, 4.76, 28.19], [-2.39, 9.26, 28.37], [0.01, 10.5, 28.42], [-0.61, 8.62, 46.66], [-3.05, 7.41, 46.68], [-3.04, 7.41, 44.68], [-3.65, 5.55, 44.72], [-1.19, 6.8, 44.73], [-0.59, 8.63, 42.62], [-3.05, 7.41, 42.71], [-3.03, 7.41, 40.5], [-3.64, 5.56, 40.58], [-1.19, 6.8, 40.61], [-0.58, 8.63, 38.51], [-3.03, 7.41, 38.61], [-3.03, 7.41, 36.35], [-3.64, 5.57, 36.45], [-1.18, 6.8, 36.49], [-0.57, 8.64, 34.38], [-3.02, 7.41, 34.47], [-3.03, 7.4, 32.23], [-3.64, 5.58, 32.33], [-1.18, 6.79, 32.37], [-0.58, 8.6, 30.26], [-2.99, 7.39, 30.31], [-3.18, 7.33, 28.21], [-3.61, 5.58, 28.35], [-1.11, 6.82, 27.93], [-1.78, 5.02, 46.68], [1.9, 9.86, 46.7], [1.89, 9.86, 44.84], [1.28, 8.03, 44.72], [-2.41, 3.11, 44.71], [-1.79, 4.98, 42.64], [1.9, 9.86, 42.57], [1.89, 9.86, 40.72], [1.27, 8.03, 40.57], [-2.41, 3.11, 40.54], [-1.8, 4.97, 38.54], [1.89, 9.86, 38.42], [1.89, 9.86, 36.59], [1.27, 8.02, 36.44], [-2.41, 3.11, 36.41], [-1.8, 4.95, 34.41], [1.89, 9.87, 34.29], [1.89, 9.87, 32.44], [1.28, 8.02, 32.33], [-2.4, 3.12, 32.29], [-1.79, 4.94, 30.24], [1.88, 9.88, 30.27], [1.77, 9.84, 28.43], [1.31, 8.05, 28.35], [-2.4, 3.12, 28.29], [3.09, 7.34, 46.68], [0.66, 6.18, 46.68], [0.65, 6.18, 44.68], [0.03, 4.33, 44.72], [2.5, 5.57, 44.73], [3.1, 7.38, 42.64], [0.66, 6.18, 42.7], [0.66, 6.18, 40.5], [0.04, 4.34, 40.58], [2.5, 5.57, 40.61], [3.11, 7.4, 38.54], [0.66, 6.18, 38.6], [0.66, 6.18, 36.36], [0.04, 4.34, 36.44], [2.49, 5.57, 36.49], [3.11, 7.41, 34.41], [0.66, 6.18, 34.44], [0.67, 6.18, 32.28], [0.05, 4.34, 32.31], [2.49, 5.57, 32.36], [3.14, 7.44, 30.29], [0.65, 6.21, 30.31], [0.82, 6.13, 28.31], [0.13, 4.39, 28.35], [2.59, 5.62, 28.37], [1.92, 3.74, 46.66], [-0.59, 2.51, 46.7], [-0.58, 2.51, 44.84], [4.96, 6.81, 44.72], [1.25, 1.89, 44.72], [1.9, 3.74, 42.62], [-0.59, 2.51, 42.57], [-0.58, 2.5, 40.72], [4.96, 6.8, 40.58], [1.26, 1.89, 40.58], [1.89, 3.73, 38.51], [-0.57, 2.5, 38.43], [-0.58, 2.5, 36.6], [4.95, 6.8, 36.45], [1.27, 1.88, 36.45], [1.89, 3.72, 34.38], [-0.56, 2.5, 34.29], [-0.58, 2.49, 32.46], [4.95, 6.79, 32.35], [1.29, 1.88, 32.32], [1.87, 3.7, 30.28], [-0.57, 2.42, 30.13], [-0.61, 2.61, 28.26], [-0.95, 0.74, 27.66], [1.34, 1.92, 28.22]], "largest_force_eV_per_A": 0.028}, "notes_on_the_results": {"warnings": ["The slab of BaTiO₃ carries a field, by which its levels are put 0.23 eV lower at the interface than in its middle. The values are less sure for that.", "Alone, the slab of BaTiO₃ has states deep in its gap, as a face that isn't fully reconstructed does. Its bare levels, the dipole and the work may therefore be far from a real surface's, and so may the line-up where the crystals hardly bond.", "The joined cell has rearranged, moving an atom of F in SnF₃ by 3.6 Å, and another search could end elsewhere.", "Alone, the slab of SnF₃ has rearranged, moving an atom of F by 2.2 Å. Its bare levels are that slab's, and the work is measured against it.", "In the joined cell, through much of the slab of BaTiO₃, some distances between neighbours have changed by about 0.3 Å beyond any strain, so it may no longer have the structure that is named.", "The film is thin, and has vacuum above it, so one under an electrode could keep more polarisation. Where the cell is wide enough, it may have lost its field by splitting into columns that are polarised in opposite directions, in a pattern that depends on the cell and can differ between the joined cell and the film alone. The comparison with measurements had nearly rigid films, and doesn't test a freed one.", "The pairs of endings were ranked with nearly rigid films, and another could come first if its film were freed too. The standard errors don't allow for that, or for a tie."]}, "run_times": ["structure search with the learned potential PET-MAD and D3 (205 atoms): 930 s on 16 vCPUs (AMD EPYC).", "r²SCAN+rVV10 potentials and edges of a bulk crystal in our DFT code, 2 runs (5 to 8 atoms): 5 to 7 s each on 16 vCPUs (AMD EPYC, Intel Xeon).", "HSE06 band edges of a bulk crystal in our DFT code, 2 runs (5 to 8 atoms): 7 to 14 s each on 16 vCPUs (AMD EPYC, Intel Xeon).", "r²SCAN+rVV10 relaxation of a slab in our DFT code, 3 runs (125 to 205 atoms): 1,274 to 4,470 s each on 16 vCPUs (Intel Xeon).", "r²SCAN+rVV10 single point of a slab in our DFT code (205 atoms): 992 s on 60 vCPUs (AMD EPYC).", "r²SCAN+rVV10 relaxation of a slab in our DFT code, 3 runs (80 to 205 atoms): 62 to 2,472 s each on 16 vCPUs (Intel Xeon).", "r²SCAN+rVV10 single point of a slab in our DFT code, 2 runs (80 to 125 atoms): 118 to 143 s each on 16 vCPUs (Intel Xeon).", "r²SCAN+rVV10 single point of a slab in our DFT code (125 atoms): 1,125 s on 16 vCPUs (Intel Xeon).", "r²SCAN+rVV10 single point of a slab in our DFT code (205 atoms): 670 s on 60 vCPUs (AMD EPYC).", "r²SCAN+rVV10 single point of a slab in our DFT code, 2 runs (205 atoms): 585 to 643 s each on 32 vCPUs (Intel Xeon).", "r²SCAN+rVV10 single point of a slab in our DFT code, 3 runs (80 to 125 atoms): 220 to 499 s each on 16 vCPUs (Intel Xeon).", "potentials and band edges of a bulk crystal in our DFT code, in r²SCAN+rVV10, 2 runs (5 to 8 atoms): 3 to 7 s each on 16 vCPUs (AMD EPYC, Intel Xeon).", "r²SCAN+rVV10 relaxation of a slab in our DFT code, by its own optimiser, 2 runs (125 to 205 atoms): 299 to 1,314 s each on 32 vCPUs (Intel Xeon).", "HSE06 band edges of SnF₃, at listed points and over the zone, in our DFT code (8 atoms): 15 s on 16 vCPUs (AMD EPYC).", "HSE06 band edges of BaTiO₃, at listed points and over the zone, in our DFT code (5 atoms): 11 s on 16 vCPUs (AMD EPYC)."]}